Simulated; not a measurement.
{"property": "binding of a point defect to a dislocation", "host": "Rh", "host_structure": "fcc", "dislocation": "1/2⟨110⟩ edge dislocation", "burgers_vector": "1/2⟨110⟩, 2.67 Å long", "line": "⟨112⟩", "glide_plane": "{111}", "defect": "Co in place of Rh", "series": ["Substitutes for Rh, and its vacancy, at the 1/2⟨110⟩ edge dislocation in Rh, by defect", "Co in place of Rh at the dislocations of Rh, by dislocation", "Substitutional Co at the 1/2⟨110⟩ edge dislocation in fcc elements, by host"], "definition": "The defect's energy in the perfect crystal less that at its best place found at the core, each over the same cell without it, so that a positive value means attraction. The defect is defined by the atoms added and removed, and may take any shape.", "cell": "A periodic cell of 744 atoms, 9.3 Å long along the line, has two straight dislocations of opposite sign. Each lies 24 Å from the nearest other, and the cell was strained to cancel its mean normal stresses across the line, which leaves shear stresses of up to 1.4 GPa. Like dislocations repeat every 42 Å on a glide plane, which makes a split or spread core narrower than a lone one. One dislocation takes the defect.", "method": "Plane-wave PAW DFT in our DFT code, at 0 K, with no vibrations or spin–orbit coupling. Every run has a cutoff of 330 eV (the middle of its fade, and below the program's default for many elements), with our DFT code's larger frozen core for Rh, and Gaussian smearing of 0.25 eV. PBEsol relaxed the structures, at its own lattice. The values in r²SCAN and RPBE are single points on those, scaled to each one's own volume. Each supercell's energy follows our DFT code's search for lower electronic states, magnetic ones included. The reference is a perfect supercell of 288 atoms with the same length along the line. Forces are under 0.02 eV/Å, with the atoms over 11 Å across the line from the defect held, on a 1×1×2 k-mesh that is shifted by a quarter step. Half-shifted meshes of 1×2×6 and 3×3×7 in the two cells, run from the same moments with no new search, change PBEsol's binding by -0.01 eV, which is added to each method's value. They also decide between places within 0.08 eV.", "search": "At the core the learned potential PET-OMat made 47 relaxations, from unlike sites and from random leaps. DFT relaxed 6 structures: the lowest of those and some sites picked for their strain or bonding. The perfect crystal was searched likewise, with 1 in DFT.", "known_errors": "This kind of calculation narrowly missed its check against measurements. r²SCAN gave 9 of 13 bindings within a factor of 1.5 (median error 18%), while H in Al, N in Fe, O in Ta and Ag in Al were 36 to 70% too weak. Differences between like cases had 13 of 16 signs right, but a median error of 53%, where 50% was allowed. That covers only the hosts Al, Fe, Ni, Cu, Ag, Ta and W. In a test with embedded-atom potentials, this cell bound a vacancy 16% more strongly in Al and 26% more strongly in Cu than a cell over twice as wide. In 5 DFT repeats, a line at least half as long again changed the binding by 0.015 eV (3%) on average. In 11 random cases, a search twice as wide and from another seed changed none by over 0.03 eV (3%). On nine bindings in Al, Cu, Mo and W, eight of them in smaller cells, r²SCAN in VASP differed by 0.012 eV (2%) on average, and by at most 0.035 eV (9%). On 27 in Al, Nb and Ta it differed by 0.029 eV (4%) on average, and most for Fe, whose moments differed too: by 0.12 eV (14%) in Ta, and by 0.23 eV in Nb, where our DFT code found no binding. In 58 tests of r²SCAN, PBEsol and RPBE on small cells, these settings gave forces within 0.5% of those at 600 eV with the default cores.", "doubts": ["Some of these results are doubtful; see the notes after them."], "binding_energy_eV": {"PBEsol": 0.33, "r²SCAN": 0.29, "RPBE": 0.25}, "agreement": "All find attraction. They span 0.08 eV, or 28% of their mean size.", "by_place": {"about": "PBEsol's binding at each unlike place that it relaxed, on the relaxations' mesh, plus the finer meshes' change of the best place's binding. So the other rows can be 0.1 eV off.", "columns": ["x from the core's middle (Å)", "y", "the clean site's volume (% over the crystal's)", "nearest atoms", "binding (eV)"], "rows": [[4.0, -1.0, -2.3, "11 Rh at 2.48–2.70 Å", 0.33], [2.7, -1.0, -2.1, "11 Rh at 2.48–2.69 Å", 0.32], [-4.9, -0.9, -2.3, "11 Rh at 2.49–2.69 Å", 0.3], [-3.7, -3.1, -3.2, "12 Rh at 2.54–2.68 Å", 0.2], [18.4, -0.3, 0.0, "12 Rh at 2.64–2.66 Å", 0.0, "between the dislocations"], [-4.1, 1.4, 7.6, "12 Rh at 2.55–3.06 Å", -0.05]]}, "structures_in_PBEsol": {"about": "Of the main states. Atoms are given in Å from the guest, with z along the line, and at the core y normal to {111}. The crystal's nearest neighbours are 2.67 Å apart. A Löwdin charge depends on its basis, and suits only a comparison of the two places.", "clean_core": {"atoms_unlike_the_crystal's_by_common_neighbour_analysis_in_4.63_ang_of_line": {"hcp": 10, "other": 8}}, "at_the_core": {"ang_from_the_core's_middle": 4.1, "side": "the extra half-plane's (compressed)", "clean_site's_Voronoi_volume_percent_over_the_crystal's": -2.3, "nearest_atoms": "11 Rh at 2.48–2.70 Å", "ang_off_its_site": 0.04, "host_atoms_that_moved_over_0.3_bonds": 0, "Lowdin_charge_e": 0.43, "moment_added_to_the_cell_muB": 1.9, "guest's_Hirshfeld_moment_muB": 1.41, "atoms": ["Co 0.00 0.00 0.00", "Rh 2.48 0.15 0.10", "Rh -2.49 0.08 -0.08", "Rh -1.24 0.06 2.23", "Rh 1.24 0.07 -2.23", "Rh 0.56 2.24 1.10", "Rh -1.23 -2.14 -0.73", "Rh 1.33 -2.10 -0.69", "Rh 0.05 -2.13 1.58", "Rh -0.91 2.24 -1.10", "Rh -1.26 0.03 -2.36", "Rh 1.27 0.05 2.38", "Rh 2.02 2.35 -1.27", "Rh -2.38 2.28 1.24", "Rh -2.52 -2.15 1.57", "Rh 2.63 -2.05 1.64", "Rh 0.04 -2.14 -3.04"]}, "in_the_perfect_crystal": {"nearest_atoms": "12 Rh at 2.65 Å", "ang_off_its_site": 0.0, "host_atoms_that_moved_over_0.3_bonds": 0, "Lowdin_charge_e": 0.45, "moment_added_to_the_cell_muB": 2.0, "guest's_Hirshfeld_moment_muB": 1.57, "atoms": ["Co 0.00 0.00 0.00", "Rh -2.65 0.00 0.00", "Rh 2.65 0.00 0.00", "Rh 1.32 -2.16 -0.77", "Rh 0.00 -2.16 1.53", "Rh -1.32 2.16 0.77", "Rh 0.00 2.16 -1.53", "Rh -1.32 0.00 -2.30", "Rh 1.32 0.00 2.30", "Rh 1.32 2.16 0.77", "Rh -1.32 -2.16 -0.77", "Rh 1.32 0.00 -2.30", "Rh -1.32 0.00 2.30", "Rh 2.67 2.18 -1.54", "Rh -2.67 -2.18 1.54", "Rh -2.67 2.18 -1.54", "Rh 2.67 -2.18 1.54", "Rh 0.00 2.18 3.09", "Rh 0.00 -2.18 -3.09"]}}, "notes_on_the_results": {"doubts": ["The defect's moment at the core is 4.7 μB in r²SCAN, but its structure was relaxed with 1.9."]}, "run_times": ["PBEsol relaxation of the host alone in the dipole's cell, with a search for lower electronic states, in our DFT code (744 atoms): 226 s on one H200.", "a search of a defect's sites and shapes, with the learned potential PET-OMat, 2 runs (288 to 744 atoms): 64 to 112 s each on 16 vCPUs (AMD EPYC).", "PBEsol relaxation of the defect in the dipole's cell, with a search for lower electronic states, in our DFT code, 3 runs (744 atoms): 188 to 201 s each on one H100.", "PBEsol relaxation of the defect in the dipole's cell, with a search for lower electronic states, in our DFT code, 3 runs (744 atoms): 173 to 237 s each on one H200.", "PBEsol single point of the host alone in the dipole's cell, on a finer mesh, in our DFT code (744 atoms): 50 s on one H100.", "PBEsol single point of the defect in the dipole's cell, on a finer mesh, in our DFT code (744 atoms): 125 s on one H100.", "PBEsol single point of the defect in the dipole's cell, on a finer mesh, in our DFT code, 2 runs (744 atoms): 102 to 112 s each on one H200.", "r²SCAN single point of the defect in the dipole's cell, with a search for lower electronic states, in our DFT code (744 atoms): 298 s on one H200.", "r²SCAN single point of the host alone in the dipole's cell, with a search for lower electronic states, in our DFT code (744 atoms): 344 s on one H200.", "RPBE single point of the defect in the dipole's cell, with a search for lower electronic states, in our DFT code (744 atoms): 150 s on one H200.", "RPBE single point of the host alone in the dipole's cell, with a search for lower electronic states, in our DFT code (744 atoms): 210 s on one H200.", "PBEsol relaxation of the host alone in the perfect supercell, with a search for lower electronic states, in our DFT code (288 atoms): 783 s on 16 vCPUs (AMD EPYC).", "PBEsol relaxation of the defect in the perfect supercell, with a search for lower electronic states, in our DFT code (288 atoms): 1,284 s on 16 vCPUs (AMD EPYC).", "PBEsol single point of the host alone in the perfect supercell, on a finer mesh, in our DFT code (288 atoms): 35 s on one H200.", "PBEsol single point of the defect in the perfect supercell, on a finer mesh, in our DFT code (288 atoms): 61 s on one H200.", "r²SCAN single point of the defect in the perfect supercell, with a search for lower electronic states, in our DFT code (288 atoms): 1,509 s on 16 vCPUs (AMD EPYC).", "r²SCAN single point of the host alone in the perfect supercell, with a search for lower electronic states, in our DFT code (288 atoms): 1,391 s on 16 vCPUs (AMD EPYC).", "RPBE single point of the defect in the perfect supercell, with a search for lower electronic states, in our DFT code (288 atoms): 857 s on 16 vCPUs (AMD EPYC).", "RPBE single point of the host alone in the perfect supercell, with a search for lower electronic states, in our DFT code (288 atoms): 789 s on 16 vCPUs (AMD EPYC)."]}